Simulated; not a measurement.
{"formula": "Ag2PoI4", "space_group": "I4/m", "property": "effective masses", "method": {"name": "r²SCAN+rVV10 without spin–orbit coupling or phonons, as the bare bands' conductivity masses, averaged over each edge's carriers at 300 K", "program": "The DFT code and BoltzTraP2 26.3.1", "known_error": "In our tests against HSE06 with spin–orbit coupling, r²SCAN's mean masses were 8% off for the electrons of 12 semiconductors and 13% off for the holes of nine, which were mostly too light."}, "notes": ["A carrier's mass is the harmonic mean over directions.", "The distance to the next band is the least at one k-point, among the states within 0.1 eV of the edge.", "Spin–orbit coupling on its heavy atoms can change the masses markedly.", "Coordinates of k are in the reciprocal axes of the conventional cell.", "The remaining notes are on the crystal's structure and ground state.", "Rough estimates, from structures that learned potentials relaxed, put some other structures of this formula higher, and DFT didn't calculate them.", "Nearly all the compounds of Po from which the hull is built are copies of like elements' compounds, so a missing competing phase is likelier than usual.", "r²SCAN+rVV10 puts Cu's and Ag's filled d levels too high, so such a compound's gap is typically 1 to 2 eV too narrow, and can close."], "structure": {"cell": {"a": 8.105, "c": 7.589}, "sites": [["Ag", "4d", 0, 0.5, 0.25], ["Po", "2a", 0, 0, 0], ["I", "8h", 0.194, 0.3225, 0]], "relaxed_in": "r²SCAN+rVV10", "starting_structure": "a guess, made by putting other elements into another crystal's structure, with its cell estimated from like compounds, by learned potentials and a fit to DFT's volumes"}, "values": {"electron_mass_mₑ": 0.84, "electron_masses_by_direction_mₑ": {"in the ab plane": 0.64, "along c": 2.2}, "electron_density_of_states_mass_mₑ": 2.7, "effective_density_of_conduction_states_at_300_K_per_cm3": 1.1e+20, "conduction_bottom_at": "near k = (0.53, 0.12, 0)", "distance_to_the_next_conduction_band_eV": 0.06, "hole_mass_mₑ": 2.6, "hole_masses_by_direction_mₑ": {"in the ab plane": 1.9, "along c": 7.6}, "hole_density_of_states_mass_mₑ": 4.3, "effective_density_of_valence_states_at_300_K_per_cm3": 2.3e+20, "valence_top_at": "zone-boundary point k = (0.5, 0.5, 0.5)", "distance_to_the_next_valence_band_eV": 0.47}, "ground_state": {"method": "r²SCAN+rVV10", "program": "dft", "energy_above_hull_meV_per_atom": 15, "magnetic_order": "none"}, "run_times": {"this_property": ["r²SCAN+rVV10 single point with band energies, 2 runs (7 atoms, 32 k-points): 19 s (bands at 1 k-point) and 35 s (bands at 36 k-points) on 4 vCPUs (Intel Xeon).", "r²SCAN+rVV10 single point with band energies, 5 runs (7 atoms, 32 k-points): from 18 s (bands at 242 k-points) to 38 s (bands at 265 k-points) on 16 vCPUs (Intel Xeon), summing to 2.4 min.", "BoltzTraP2, band interpolation and Boltzmann transport (7 atoms, 3 bands, 765 irreducible k-points): 23 s on 4 vCPUs (AMD EPYC).", "Together these used 43 vCPU-minutes."]}}